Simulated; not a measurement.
{"property": "local vibrational modes of a defect", "host": "β-Ga₂O₃", "formula": "Ga2O3", "defect": "an interstitial O", "symbol": "O_i", "charge": "0", "space_group_of_the_host": "C2/m", "series": ["Local modes of an interstitial atom in β-Ga₂O₃", "Local modes of O_i in β-Ga₂O₃, by charge", "Local modes of O_i(0) across hosts"], "method": "Every value is calculated by DFT, and not measured, in the plane-wave PAW program VASP 6.6.1, and is in the meta-GGA r²SCAN unless it's under another method's name. The cell has 80 sites, on the lattice of r²SCAN in our DFT code, with one mean-value k-point, a cutoff of 500 eV and the PAW files Ga_d_GW and O_GW_new. Each run began with a rough one in PBEsol. The form and spin that it starts from were the lowest at this charge in HSE06, in a search of many sites, shapes and spins in our DFT code, on an earlier build, in which this charge is stable for some Fermi levels. That leaves out states whose carrier spreads into the host's bands. Such a search misses a lower form in about 4% of cases. r²SCAN relaxed that start, and moved the light atom (O#1) by ±0.02 Å along three axes. The other force constants began as the perfect supercell's in r²SCAN, with guessed springs for new bonds. Those that a local mode needs were then calculated, by further moves along it, until at least 95% of it lay along calculated moves. That analysis is by our own code. To compare methods, the screened hybrid HSE06 and the GGAs PBEsol and RPBE were each set to relax the defect in that cell, and to move it there along the highest of those modes, up to three (only the highest of a degenerate set), allowing for a small change in their shape. All keep that one lattice. Each method's own would change its values. There is no dispersion term, spin–orbit coupling, temperature or zero-point expansion of the lattice.", "lab_check": "For modes of heavier atoms, r²SCAN passed a check against 45 measured lines in semiconductors, with none in an oxide. It found no mode for one. Its harmonic values of the rest were 2.0% off on average and 9% at worst, and its changes between defects in one host were 8% off, with the right sign in 269 of the 270 that were over 3%. HSE06 was about 2% off, and PBEsol and RPBE 3 to 4% too low. Over both H and heavier atoms, 45 isotope shifts were 4.6% off. Most of the measured lines were read in abstracts, reviews and tables, and no mode in a gap of the host's bands was among them.", "known_error": "In 95 defects in oxides, nitrides and other crystals with wide gaps, a cell of about twice this size changed local modes by 0.5% on average and 2.6% at most, but for one that relaxed otherwise. A 2×2×2 k-mesh changed those of about 120 defects by 0.2% on average and 3% at most. Harder PAW files at 950 eV changed 115 defects' modes by 0.5% on average and 7% at most. Moving every atom changed three defects' by at most 0.2%. A mode near a band's edge can count as local in one cell and not in another, and one can be missed if it's weakly localised, above all in a gap, or if it lies mostly on a displaced neighbour. Under 1,000 cm⁻¹ HSE06's values, which come from its forces, are now and then rough. ", "definitions": "A local mode here lies outside the perfect crystal's phonon bands (over 1% above their top, or in a gap and 2.5% clear of them), and has at least 30% of its kinetic energy on the light atoms and their neighbours. The defect's other atoms may have modes of their own, which are given apart, and only where they were calculated and lie over 2% above the bands. The point group is that of the atoms within about 3 Å of the defect, to 0.05 Å. Modes that it makes degenerate are given as one, at their mean, since the cell's shape and its k-points can split them, and can lower the point group too. Wavenumbers are harmonic unless they're called anharmonic, and are for each element's commonest isotope. Whether a mode shows in infrared absorption or Raman scattering isn't calculated. A light atom's force constants and own wavenumbers are with every other atom held, along its three principal axes, and aren't lines of a spectrum. Its quartiles are those of the wavenumbers among which its kinetic energy along that axis is shared once all atoms move. Inside the host's bands these are rough, since they rest mostly on the perfect crystal's force constants, and are no sharp lines. A small v is a vacancy.", "notes": ["In the run with a net spin of 2 μB the energy stopped changing before the density was self-consistent, so that energy is rough."], "structure_in_r²SCAN": {"shape": "One O lies 0.91 Å from a 3-fold site of O, with 1 O at 1.45 Å and 1 Ga at 1.91 Å. Of the host's other atoms, these have drawn apart: Ga–O from 1.94 to 2.73 Å.", "point_group": "C1", "atoms_Å": {"O#1": "0.000 0.000 0.000", "O#2": "0.714 -1.238 0.214", "Ga#3": "0.931 0.989 -1.347"}, "largest_force_left_eV/Å": 0.005}, "electrons_in_r²SCAN": {"net_spin_μB": 0, "least_gap_within_one_spin_at_the_k_point_eV": 3.46, "energies_of_other_net_spins_above_it_unrelaxed_eV": {"2 μB": 3.8}}, "top_of_the_host's_phonon_bands_in_r²SCAN": "809 cm⁻¹, from the force constants of a perfect cell of 170 sites. Those lack the long-range field of the longest longitudinal optical waves, which may lie higher, or in a gap. Without that field a gap among the optical bands can also close, and a mode in it then isn't listed.", "local_modes": [{"r²SCAN_wavenumber_cm⁻¹": 1013, "degeneracy": 1, "lies": "25% above the host's phonon bands", "motion": "It mainly stretches O#2–O#1.", "shares_of_its_kinetic_energy": {"O#1": 0.52, "O#2": 0.48}, "moves_for_a_longest_of_1": {"O#1": "-0.44 0.86 -0.28", "O#2": "0.47 -0.84 0.08"}, "changes_of_bonds_with_those_moves": {"O#1–O#2": 1.95, "O#1–Ga#3": -0.45}, "isotopes_in_r²SCAN": [{"change": "¹⁸O in place of ¹⁶O at O#1", "wavenumber_cm⁻¹": 983, "shift_cm⁻¹": -29.2}, {"change": "¹⁸O in place of ¹⁶O at O#2", "wavenumber_cm⁻¹": 986, "shift_cm⁻¹": -27.0}], "by_method_cm⁻¹": {"r²SCAN": 1013, "HSE06": 1101, "PBEsol": 994, "RPBE": 980}, "methods'_range_as_%_of_their_mean": 11.8}], "light_atoms_in_r²SCAN": [{"atom": "O#1", "neighbours_Å": {"O#2": 1.445, "Ga#3": 1.913}, "angle_between_them_°": 108, "principal_axes": [{"axis": "-0.41 0.86 -0.30", "force_constant_eV/Å²": 34.6, "own_wavenumber_cm⁻¹": 767, "quartiles_cm⁻¹": [320, 1010, 1010]}, {"axis": "0.75 0.13 -0.64", "force_constant_eV/Å²": 12.5, "own_wavenumber_cm⁻¹": 462, "quartiles_cm⁻¹": [400, 490, 520]}, {"axis": "0.51 0.49 0.70", "force_constant_eV/Å²": 2.66, "own_wavenumber_cm⁻¹": 213, "quartiles_cm⁻¹": [150, 170, 190]}]}], "bonds_by_method_Å": {"O#1–O#2": {"r²SCAN": 1.445, "HSE06": 1.415, "PBEsol": 1.44, "RPBE": 1.453}}, "host_crystal": {"primitive_cell_Å": ["0.0000 3.0398 0.0000", "-1.3888 0.0000 5.6410", "6.1283 -1.5199 0.0022"], "supercell_matrices": {"80 sites": [[-1, 1, -1], [2, 0, -1], [-3, -1, -1]]}}, "run_times": ["r²SCAN relaxation, force constants and local modes, in VASP, in the small cell (81 atoms): 2,704 s on 16 vCPUs (AMD EPYC).", "HSE06 relaxation and displacements, in VASP, in the small cell (81 atoms): 3,962 s on 32 vCPUs (AMD EPYC).", "PBEsol relaxation and displacements, in VASP, in the small cell (81 atoms): 342 s on 16 vCPUs (AMD EPYC).", "RPBE relaxation and displacements, in VASP, in the small cell (81 atoms): 518 s on 16 vCPUs (AMD EPYC).", "r²SCAN single point at another spin, in VASP, in the small cell (81 atoms): 387 s on 16 vCPUs (Intel Xeon)."]}